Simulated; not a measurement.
{"formula": "Ba3InRhO6", "space_group": "R-3c", "property": "effective masses", "method": {"name": "r²SCAN without spin–orbit coupling or phonons, as the bare bands' conductivity masses, averaged over each edge's carriers at 300 K", "program": "The DFT code and BoltzTraP2 26.3.1"}, "notes": ["A carrier's mass is the harmonic mean over directions.", "The distance to the next band is the least at one k-point, among the states within 0.1 eV of the edge.", "Spin–orbit coupling on its heavy atoms can change the masses markedly.", "Coordinates of k are in the reciprocal axes of the conventional cell.", "The remaining notes are on the crystal's structure and ground state.", "The gap of an oxide of Zn, Cd, In or tetravalent Sn in r²SCAN is often half the real one."], "caution": "Some of these results are doubtful; see the notes after them.", "values": {"electron_mass_mₑ": 0.5, "electron_masses_by_direction_mₑ": {"in the ab plane": 0.61, "along c": 0.37}, "electron_density_of_states_mass_mₑ": 0.49, "effective_density_of_conduction_states_at_300_K_per_cm3": 8.6e+18, "conduction_bottom_at": "Γ", "distance_to_the_next_conduction_band_eV": 0.3, "hole_mass_mₑ": 3.9, "hole_masses_by_direction_mₑ": {"in the ab plane": 13, "along c": 1.6}, "hole_density_of_states_mass_mₑ": 9.7, "effective_density_of_valence_states_at_300_K_per_cm3": 7.6e+20, "valence_top_at": "zone-boundary point k = (0.5, 0.5, 0)", "distance_to_the_next_valence_band_eV": 0.0}, "structure": {"cell": {"a": 10.16, "c": 11.635}, "sites": [["Ba", "18e", 0.3678, 0, 0.25], ["In", "6a", 0, 0, 0.25], ["Rh", "6b", 0, 0, 0], ["O", "36f", 0.018, 0.1647, 0.3843]], "relaxed_in": "r²SCAN", "starting_structure": "a guess, made by putting other elements into another crystal's structure, and relaxing or resizing it with learned potentials"}, "ground_state": {"method": "r²SCAN", "program": "dft", "energy_above_hull_meV_per_atom": 0, "magnetic_order": "none"}, "notes_on_the_results": {"on_the_method": {"known_error": "We have no test on bands as narrow as its holes', whose masses depend strongly on the functional, and whose real carriers often hop as small polarons."}}, "run_times": {"this_property": ["r²SCAN single point with band energies, 6 runs (22 atoms, 32 k-points): from 8 s (bands at 28 k-points) to 38 s (bands at 320 k-points) on 16 vCPUs (AMD EPYC), summing to 2.2 min.", "BoltzTraP2, band interpolation and Boltzmann transport (22 atoms, 11 bands, 462 irreducible k-points): 24 s on 4 vCPUs (AMD EPYC).", "Together these used 37 vCPU-minutes."]}}